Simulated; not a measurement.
{"reaction": "Ir(MeCp)(chd) + O → Ir(cyclo[CH2CHCHCHCHCH])(MeCp) + OH", "what": "Abstraction in the gas: O takes H from C.", "abbreviations": {"MeCp": "methylcyclopentadienyl, C6H7", "chd": "1,3-cyclohexadiene, C6H8"}, "about": "One reaction of two uncharged molecules in the gas. The first is a precursor for atomic layer or chemical vapour deposition, a fragment of one or the product of its earlier exchanges, and the other a co-reactant, etchant, by-product or radical that it may meet. Such reactions run where doses overlap, and are only analogues of those on a surface. The reaction was listed by rule, so the same pair may react faster in another way, and its molecules may never have been made. Each is taken as a monomer, though some, such as BH3 and many of Al's, dimerise. Formulas show which atoms are joined, and no multiple bonds.", "method": {"program": "PySCF 2.15.1, in Gaussian basis sets with density fitting. Elements beyond Kr have scalar-relativistic core potentials, and lighter ones no relativity.", "search": "The learned potential OrbMol-v2 searched each molecule's shapes, conformers and spins. It sought the path from random guesses with the bonds half made, and by drawing the free molecules together, and followed each saddle down on both sides. Isomers of one complex are taken to interconvert freely.", "structures": "The lowest few forms of each molecule and the lowest path's saddles were relaxed in ωB97X-D3(BJ), in def2-TZVP with def2-SVP on C and H. So were that path's intermediates, and the reactants' complex and the deepest one where the potential binds them by over 34 kJ/mol, in one whole spin. That functional also gave the harmonic vibrations (by finite differences), the dipoles, the Mayer bond orders and the Hirshfeld charges, whose free atoms are spherical, spin-restricted Hartree–Fock ones.", "energies": "Single points on those structures in def2-TZVPD, with no counterpoise correction. ωB97M-V is the main method, and each molecule has the spin that is lowest in it. Open shells are unrestricted, and so is a singlet saddle, pair's complex or molecule with a partly filled d shell, where ωB97X-D3(BJ) finds that lower. Those states were tested for stability only in that functional, from which the others start. The d⁰ molecules of Cr, Ru and Os were tested too, unless a doubt says otherwise, but are taken as open shells only where all four functionals prefer that by 8 kJ/mol or more, since exact exchange favours it. Other singlet molecules are restricted and untested. r²SCAN has no exact exchange, and usually puts barriers too low. Spin–orbit coupling is left out, but for the levels of free O, OH and halogen atoms, which are from separate first-order PBE0 runs in our DFT code.", "thermal_terms": "Ideal gases at 1 bar, of rigid rotors with unscaled harmonic vibrations, each in one conformer. The entropy of modes under about 100 cm⁻¹ is damped by Grimme's formula. All the methods share these terms.", "rates": "Transition-state theory from the free reactants over each saddle, with Eckart's tunnelling. That is in series with their meeting, as hard spheres 5 Å across, and with the products' parting, by detailed balance with such a meeting (or for a single product, with its falling apart at kT/h). They're forward rates, in the limit of high pressure, with any complex in a steady state. An error of 10 kJ/mol changes one eightfold at 300 °C. The shared entropies' error can be tenfold too, and isn't in the spread."}, "known_errors": ["Against measurements on small molecules, ωB97M-V missed three of our five marks. Its reaction enthalpies are off by 7 kJ/mol on average (8%) in 27 cases with no transition metal, which passed, and by 20 (24%) in 14 with one, which missed. Its 16 rates of abstraction are off threefold on average, which passed. Its 12 other rates are off twentyfold, and their changes between like cases by 106%, which missed. The worst are its only two of transition metals: Ti(NMe2)4 with NH3 is ten million times too slow, for no known reason, and Fe(CO)4 with H2, which changes spin, 20,000 times too fast. Its 20 activation energies are off by 7 kJ/mol (42%), which missed. In that order CCSD(T), which lacks that Ti case, is off by 6%, 16%, elevenfold, eightfold and 21%. Four more cases have no calculated rate. Nearly all the rates are of silanes and germanes, and none is of Mo, W, Ru, Rh or Ir, nor of an exchange between centres, a silylation, an addition to an oxo or a transfer of O.", "In 47 random cases with a rate, most of them small, a separate search from other random starts gave one over ten times higher in 1 (2%), by 300,000 times, and over ten times lower in 2.", "DFT refines only the potential's lowest saddle for a stage, unless that fails. "], "molecules": {"Ir(MeCp)(chd)": {"spin": "singlet", "reacting_bonds": ["C–H 1.11 Å, order 0.93"], "charges_e": ["Ir +0.15", "C -0.08"], "dipole_D": 1.13, "symmetry_number": 1}, "O": {"spin": "triplet", "dipole_D": 0.0, "symmetry_number": 1}, "Ir(cyclo[CH2CHCHCHCHCH])(MeCp)": {"spin": "doublet", "charges_e": ["Ir +0.15"], "dipole_D": 1.34, "symmetry_number": 1}, "OH": {"spin": "doublet", "reacting_bonds": ["O–H 0.98 Å, order 0.99"], "charges_e": ["O -0.17"], "dipole_D": 1.75, "symmetry_number": 1}}, "reaction_enthalpy_at_298_K_kJ_mol": {"ωB97M-V": -53.5, "PW6B95-D3(BJ)": -60.1, "PBE0-D3(BJ)": -61.8, "r²SCAN-D4": -82.4, "range": "28.9 kJ/mol, 45% of their mean size", "signs": "agree"}, "of_which_zero_point_kJ_mol": -16.0, "reaction_entropy_at_298_K_J_mol_K": 32.0, "ωB97M-V_reaction_free_energy_at_1_bar_kJ_mol": {"100 °C": -65.6, "200 °C": -69.2, "300 °C": -73.1, "400 °C": -77.0}, "paths": [{"whole_spin": "triplet", "tries": 176, "path": "The lowest that one search found. A lower one may exist.", "another_search": "Those tries were in two searches, of which the other gave a path that DFT didn't confirm whole.", "stages": [{"saddle_between": "the reactants' complex and the products' complex, by descents on the potential, whose saddle is like this one", "imaginary_mode_cm-1": "2048i", "enthalpy_over_the_free_reactants_at_298_K_kJ_mol": {"ωB97M-V": -104.1, "PW6B95-D3(BJ)": -114.3, "PBE0-D3(BJ)": -123.0, "r²SCAN-D4": -173.6, "range": "69.5 kJ/mol, 54% of their mean size", "signs": "agree"}, "of_which_zero_point_kJ_mol": -12.9, "entropy_at_298_K_J_mol_K": -124.9, "parting": ["C–H 1.30 Å, order 0.55"], "forming": ["O–H 1.22 Å, order 0.46"], "other_bonds_between_the_two": ["Ir–O 1.91 Å, order 1.01"], "charge_on_the_first_reactants_atoms_e": 0.28, "spin_on_them": 1.34, "structure_Å": "Ir 0.00 0.00 0.00; C 0.11 3.34 -0.42; H 0.31 3.52 0.65; H -0.98 3.40 -0.58; H 0.59 4.14 -1.00; C 0.64 2.00 -0.84; C 0.16 1.21 -1.93; H -0.69 1.45 -2.57; C 0.96 0.03 -2.01; H 0.83 -0.79 -2.72; C 1.99 0.10 -1.01; H 2.78 -0.62 -0.84; C 1.76 1.31 -0.27; H 2.37 1.68 0.56; C -0.87 0.75 1.78; H -0.40 1.71 2.01; C -2.35 0.74 1.88; H -2.89 1.62 1.51; C -3.01 -0.28 2.44; H -4.10 -0.24 2.54; C -2.29 -1.52 2.94; H -2.17 -1.45 4.04; H -2.92 -2.41 2.76; C -0.95 -1.70 2.26; H -1.22 -1.94 1.02; H -0.37 -2.57 2.61; C -0.13 -0.45 2.06; H 0.84 -0.39 2.56; O -1.09 -1.56 -0.14"}], "lowest_complexes_found": [{"what": "the products' complex", "enthalpy_over_the_free_reactants_at_298_K_kJ_mol": {"ωB97M-V": -230.8, "PW6B95-D3(BJ)": -232.3, "PBE0-D3(BJ)": -235.4, "r²SCAN-D4": -275.9, "range": "45.1 kJ/mol, 19% of their mean size", "signs": "agree"}, "entropy_at_298_K_J_mol_K": -113.3, "parting": ["C–H 2.68 Å, order 0.00"], "forming": ["O–H 0.97 Å, order 0.95"], "other_bonds_between_the_two": ["Ir–O 1.95 Å, order 0.93"], "charge_on_the_first_reactants_atoms_e": 0.36, "spin_on_them": 1.83}, {"what": "the reactants' complex", "enthalpy_over_the_free_reactants_at_298_K_kJ_mol": {"ωB97M-V": -171.7, "PW6B95-D3(BJ)": -177.2, "PBE0-D3(BJ)": -180.2, "r²SCAN-D4": -227.9, "range": "56.2 kJ/mol, 30% of their mean size", "signs": "agree"}, "entropy_at_298_K_J_mol_K": -110.7, "parting": ["C–H 1.10 Å, order 0.93"], "forming": ["O–H 2.40 Å, order 0.00"], "other_bonds_between_the_two": ["Ir–O 1.79 Å, order 1.54"], "charge_on_the_first_reactants_atoms_e": 0.27, "spin_on_them": 1.07}]}], "rates": {"°C": [100, 200, 300, 400], "log10_rate_constant_cm3_per_molecule_and_s": {"ωB97M-V": [-9.2, -9.2, -9.2, -9.1], "PW6B95-D3(BJ)": [-9.2, -9.2, -9.2, -9.1], "PBE0-D3(BJ)": [-9.2, -9.2, -9.2, -9.1], "r²SCAN-D4": [-9.2, -9.2, -9.2, -9.1], "range": [0.0, 0.0, 0.0, 0.0]}, "ωB97M-V_log10_chance_per_collision": [0.0, 0.0, 0.0, 0.0], "ωB97M-V_limited_at_300_°C_by": "the reactants' meeting, so this is only a ceiling, and the need to line up can make the real rate far lower", "ωB97M-V_tunnelling_factor_at_the_highest_saddle": [1.0, 1.0, 1.0, 1.0]}, "doubts": ["Some of these results are doubtful; see the notes after them."], "notes_on_the_results": {"doubts": ["Its highest saddle lies below the free reactants in electronic energy, where transition-state theory overstates the rate. No barrier was sought on the way into the complex before it.", "At 100 °C and 1 bar a complex's free energy in ωB97M-V is 123 kJ/mol under both the free reactants' and the products'. So once collisions have cooled it the pair can be held there, and the products may come far more slowly than this rate, which counts only free reactants."]}, "run_times": ["search over shapes, conformers and spins, with the learned potential OrbMol-v2, 2 runs (27 to 28 atoms): 219 to 221 s each on 16 vCPUs (AMD EPYC).", "ωB97X-D3(BJ) relaxations and vibrations, and single points in four functionals, in PySCF, 2 runs (27 to 28 atoms): 4,936 to 8,792 s each on 8 vCPUs (Intel Xeon).", "ωB97X-D3(BJ) relaxations and vibrations, and single points in four functionals, in PySCF, 2 runs (1 to 2 atoms): 5 to 7 s each on 4 vCPUs (AMD EPYC).", "search over shapes, conformers and spins, with the learned potential OrbMol-v2 (2 atoms): 9 s on 4 vCPUs (Intel Xeon).", "search for a reaction's path, with the learned potential OrbMol-v2, 2 runs (29 atoms): 965 to 2,842 s each on 16 vCPUs (AMD EPYC).", "ωB97X-D3(BJ) single points along a path, and a saddle search from its top, in PySCF (29 atoms): 6,138 s on 16 vCPUs (AMD EPYC).", "ωB97X-D3(BJ) relaxation of a complex, its vibrations, and single points in four functionals, in PySCF, 2 runs (29 atoms): 5,356 to 8,387 s each on 16 vCPUs (AMD EPYC).", "ωB97X-D3(BJ) saddle search and vibrations, and single points in four functionals, in PySCF (29 atoms): 4,530 s on 16 vCPUs (AMD EPYC)."]}